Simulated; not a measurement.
{"material": "P4₂/mnm TiO₂(110) on R-3m Al₄C₃(0001)", "family": "junctions of semiconductors and insulators", "design": {"substrate": "Al4C3", "film": "TiO2", "fit": 1}, "method": "One abrupt interface between two stoichiometric slabs in vacuum, at 0 K, with the film strained to the substrate. Indices are on the axes of each space group's standard setting. Each crystal was relaxed beforehand in r²SCAN+rVV10 in VASP. The learned potential PET-MAD ranked its faces and endings, and with D3 chose the arrangement, and but for magnetic metals and some other magnets set the film's thinning and inner displacements and each slab's far face, which DFT holds as they are. r²SCAN+rVV10 in our DFT code (PAW, 480 eV, dipole correction) relaxed up to 6 Å on each side of the interface, and the same atoms of each slab alone, for up to three pairs of endings. The values are those of the pair with the highest work of separation less the cost of its two cuts, which is the potential's less what the bare slabs gain in DFT. Band edges are those of the unstrained bulk crystals in HSE06, plus any spin–orbit shift from r²SCAN in VASP, lined up by the atoms' potentials in each slab's middle, and followed to the interface along any field there.", "check_against_measurements": {"summary": "The valence offsets were compared with published measurements on 103 pairs, whatever face was measured, and the conduction offsets on 40, many of them derived from measured gaps. They were 0.91 and 0.93 eV off (root mean square). Half of the valence offsets were within 0.38 eV, but 19 missed by over 1 eV, and the worst by 3.9 eV. Sorted afterwards, those with a face that is said to be made neutral by a partly filled plane, or with a warning of a field, did no better than predicting no change, and those with a gap of over 6 eV were about 1.2 eV off. The work and the dipole are unchecked. About a fifth of the library was added after this comparison: most of its magnets, ordered alloys and semimetals, every crystal of over 24 atoms, and those with Pr, Nd or a noble gas.", "properties": {"valence offset": {"bar": "missed, with a mean error in a change of 0.92 eV, against a bar of 0.35 and 1.76 for predicting no change", "least_change_taken_as_resolved": "0.95 eV"}, "conduction offset": {"bar": "missed, with a mean error in a change of 0.70 eV, against a bar of 0.35 and 1.42 for predicting no change", "least_change_taken_as_resolved": "0.95 eV"}}}, "known_limit": "Our DFT code often warns that a k-mesh, which is shifted off Γ, lacks the crystal's symmetry. For 107 bulk crystals with that warning, the HSE06 gaps were within 0.1 eV of VASP's. Its effect on the slabs is untested.", "warnings": ["Nothing tests how far the two crystals would react in time, or whether this interface could be grown. Other faces, endings or oxygen contents can give very different values."], "caution": "Some of these results are doubtful; see the notes after them.", "substrate": {"formula": "Al4C3", "space_group": "R-3m", "lattice_lengths_A": [3.33, 3.33, 24.898], "face": "(0001)", "cells_in_the_ending": 1, "outer_planes_before_relaxing": "Al, C at 0.3 Å, Al at 2.2 Å", "on_the_relaxed_bare_face": "each element's outermost atom lies at a depth of 0.0 Å for Al and 0.2 Å for C", "hse06_gap_eV": 2.14, "r2scan_rvv10_gap_without_spin_orbit_coupling_eV": 1.67, "spin_orbit_coupling_included": false, "bare_ionisation_energy_eV": 4.65, "bare_electron_affinity_eV": 2.51}, "film": {"formula": "TiO2", "space_group": "P4_2/mnm", "lattice_lengths_A": [4.587, 4.587, 2.957], "face": "(110)", "cells_in_the_ending": 1, "outer_planes_before_relaxing": "O, Ti₂O₂ at 1.3 Å, O at 2.5 Å", "on_the_relaxed_bare_face": "each element's outermost atom lies at a depth of 0.0 Å for O and 1.1 Å for Ti", "note": "The lattice lengths are the unstrained crystal's, and the bare levels the strained film's.", "hse06_gap_eV": 3.37, "r2scan_rvv10_gap_without_spin_orbit_coupling_eV": 2.21, "spin_orbit_coupling_included": false, "bare_ionisation_energy_eV": 8.08, "bare_electron_affinity_eV": 4.71}, "fit": "2 cells of TiO₂(110) on 4 of Al₄C₃(0001), with [001] along [10-10], in 38.4 Å² and 156 atoms; the film is strained by +2.7% and −2.5% in the plane and +0.5% along its normal", "values": {"valence_offset_eV": -2.51, "conduction_offset_eV": -1.28, "work_of_separation_J_per_m2": 0.87, "shortest_distance_across_A": 1.92, "interface_dipole_eV": 0.92, "alignment": "staggered (type II), with the lower conduction edge in TiO₂ and the higher valence edge in Al₄C₃"}, "standard_errors": {"valence_offset_eV": 0.2, "conduction_offset_eV": 0.2, "interface_dipole_eV": 0.2}, "definitions": {"valence_offset_eV": "The film's valence edge less the substrate's.", "conduction_offset_eV": "The film's conduction edge less the substrate's.", "work_of_separation_J_per_m2": "The energy to part the interface into two relaxed slabs, with the film still strained.", "shortest_distance_across_A": "The shortest distance between an atom of the substrate and one of the film.", "interface_dipole_eV": "How far joining raises the film's levels against the substrate's, from where a common vacuum level puts them.", "standard_errors": "Rough allowances for tied endings, a field in a slab, charge in r²SCAN's bands or a semimetal's gap on the k-mesh. They aren't statistical, and leave out the method's own error."}, "search": ["the learned potential PET-MAD, with D3's dispersion, relaxed 32 placings, and has a work of separation of 1.08 J/m² for this one", "Al₄C₃ ends, before relaxing and in one cell of its face, in Al, C at 0.3 Å, Al at 2.2 Å", "TiO₂ ends, before relaxing and in one cell of its face, in O, Ti₂O₂ at 1.3 Å, O at 2.5 Å"], "other_endings": [], "bonding": "shortest distance across 1.92 Å (O–Al, the film's atom first); contacts within 1.17 times their covalent radii and 0.7 Å of both atoms' shortest: O–Al 5.2 per nm² at 1.92 Å", "structure": {"cell_A": [[0.0, 5.768, 0.0], [-6.661, 0.0, 0.0], [0.0, 0.0, 57.6]], "symbols": "Al C Al C Al C Al Al C Al C Al C Al Al C Al C Al C Al Al C Al C Al C Al Al C Al C Al C Al Al C Al C Al C Al Al C Al C Al C Al Al C Al C Al C Al Al C Al C Al C Al Al C Al C Al C Al Al C Al C Al C Al Al C Al C Al C Al O Ti Ti O O O O Ti Ti O O O O Ti Ti O O O O Ti Ti O O O O Ti Ti O O O O Ti Ti O O O O Ti Ti O O O O Ti Ti O O O O Ti Ti O O O O Ti Ti O O O O Ti Ti O O O O Ti Ti O O O", "substrate_atoms": 84, "positions_from_the_learned_potential_A": [[-3.33, 1.92, 6.85], [-3.33, 5.76, 7.09], [-3.33, 5.76, 9.03], [-3.33, 1.92, 10.04], [-1.66, 0.96, 11.02], [-1.67, 0.96, 12.93], [-3.33, 1.92, 13.27], [-1.67, 0.96, 15.08], [-3.33, 1.92, 15.42], [-3.33, 1.92, 17.33], [-1.67, 0.96, 18.32], [-1.67, 2.88, 19.32], [-1.67, 2.88, 21.23], [-1.67, 0.96, 21.56], [-0.0, 0.0, 23.38], [-1.67, 0.96, 23.72], [-1.65, 0.97, 25.64], [-3.33, 5.76, 26.58], [-3.35, 1.9, 27.6], [-3.32, 1.9, 29.48], [-4.92, 2.9, 30.04], [-5.0, 4.8, 6.85], [-5.0, 2.88, 7.09], [-4.99, 2.88, 9.03], [-5.0, 4.8, 10.04], [-3.33, 3.84, 11.02], [-3.33, 3.85, 12.93], [-5.0, 4.81, 13.27], [-3.33, 3.85, 15.08], [-5.0, 4.81, 15.42], [-5.0, 4.81, 17.33], [-3.33, 3.85, 18.32], [-3.33, 5.77, 19.32], [-3.33, 5.77, 21.23], [-3.33, 3.85, 21.56], [-1.67, 2.88, 23.38], [-3.33, 3.85, 23.72], [-3.32, 3.85, 25.63], [-5.0, 2.88, 26.58], [-4.98, 4.79, 27.6], [-5.01, 4.78, 29.48], [-6.65, 5.76, 29.76], [-0.0, 1.92, 6.85], [-0.0, 5.76, 7.09], [-6.66, 5.76, 9.03], [-0.0, 1.92, 10.04], [-4.99, 0.96, 11.02], [-5.0, 0.96, 12.93], [-0.0, 1.92, 13.27], [-5.0, 0.96, 15.08], [-6.66, 1.92, 15.42], [-6.66, 1.92, 17.33], [-5.0, 0.96, 18.32], [-5.0, 2.88, 19.32], [-5.0, 2.88, 21.23], [-5.0, 0.96, 21.56], [-3.33, 0.0, 23.38], [-5.0, 0.96, 23.72], [-5.01, 0.96, 25.63], [-0.01, 0.01, 26.62], [-6.61, 1.96, 27.66], [-6.63, 1.94, 29.62], [-1.68, 2.87, 29.76], [-1.67, 4.8, 6.85], [-1.67, 2.88, 7.09], [-1.66, 2.88, 9.03], [-1.67, 4.8, 10.04], [-6.66, 3.84, 11.02], [-0.0, 3.85, 12.93], [-1.67, 4.81, 13.27], [-0.0, 3.85, 15.08], [-1.67, 4.81, 15.42], [-1.67, 4.81, 17.33], [-0.0, 3.85, 18.32], [-0.0, 5.77, 19.32], [-0.0, 5.77, 21.23], [-0.0, 3.85, 21.56], [-5.0, 2.88, 23.38], [-6.66, 3.85, 23.72], [-0.02, 3.85, 25.64], [-1.66, 2.9, 26.62], [-1.71, 4.84, 27.66], [-1.7, 4.83, 29.62], [-3.41, 0.02, 30.04], [-0.83, 0.03, 50.75], [-4.17, 0.04, 49.29], [-0.85, 1.47, 49.65], [-5.41, 1.47, 49.61], [-2.92, 1.47, 49.62], [-0.84, 0.04, 48.19], [-4.14, 0.03, 47.48], [-0.71, 0.04, 46.32], [-3.98, 1.48, 46.13], [-2.14, 1.48, 46.21], [-6.16, 1.48, 46.23], [-4.15, 0.04, 44.94], [-0.83, 0.04, 44.22], [-4.15, 0.04, 42.95], [-0.82, 1.48, 42.95], [-5.45, 1.47, 42.95], [-2.85, 1.48, 42.95], [-0.82, 0.04, 41.67], [-4.16, 0.04, 40.96], [-0.82, 0.04, 39.69], [-4.15, 1.48, 39.69], [-2.12, 1.47, 39.69], [-6.18, 1.48, 39.69], [-4.15, 0.04, 38.41], [-0.83, 0.04, 37.7], [-4.09, 0.04, 36.43], [-0.69, 1.48, 36.51], [-5.47, 1.48, 36.42], [-2.84, 1.48, 36.41], [-0.85, 0.03, 35.15], [-4.19, 0.04, 34.43], [-0.9, 0.03, 33.34], [-4.19, 1.47, 33.11], [-2.08, 1.51, 33.02], [-6.22, 1.43, 33.06], [-3.97, 0.05, 31.88], [-0.83, 2.92, 50.75], [-4.17, 2.92, 49.29], [-0.85, 4.36, 49.65], [-5.41, 4.36, 49.61], [-2.92, 4.36, 49.62], [-0.84, 2.92, 48.19], [-4.14, 2.92, 47.48], [-0.71, 2.93, 46.32], [-3.98, 4.36, 46.13], [-2.14, 4.36, 46.21], [-6.16, 4.36, 46.23], [-4.15, 2.92, 44.94], [-0.83, 2.92, 44.22], [-4.15, 2.92, 42.95], [-0.82, 4.36, 42.95], [-5.45, 4.36, 42.95], [-2.85, 4.37, 42.95], [-0.82, 2.92, 41.67], [-4.16, 2.92, 40.96], [-0.82, 2.92, 39.69], [-4.15, 4.36, 39.69], [-2.12, 4.36, 39.69], [-6.18, 4.37, 39.69], [-4.15, 2.92, 38.41], [-0.83, 2.92, 37.7], [-4.05, 2.93, 36.43], [-0.68, 4.36, 36.51], [-5.46, 4.36, 36.42], [-2.84, 4.36, 36.41], [-0.8, 2.92, 35.15], [-4.13, 2.92, 34.42], [-0.77, 2.91, 33.34], [-4.15, 4.36, 33.1], [-2.1, 4.31, 33.06], [-6.24, 4.39, 33.02], [-4.36, 2.93, 31.88]], "relaxed_positions_A": [[-3.33, 1.92, 6.85], [-3.33, 5.76, 7.09], [-3.33, 5.76, 9.03], [-3.33, 1.92, 10.04], [-1.66, 0.96, 11.02], [-1.67, 0.96, 12.93], [-3.33, 1.92, 13.27], [-1.67, 0.96, 15.08], [-3.33, 1.92, 15.42], [-3.33, 1.92, 17.33], [-1.67, 0.96, 18.32], [-1.67, 2.88, 19.32], [-1.67, 2.88, 21.23], [-1.67, 0.96, 21.56], [0.0, 0.0, 23.38], [-1.67, 0.96, 23.72], [-1.65, 0.96, 25.64], [-3.33, 5.76, 26.6], [-3.34, 1.9, 27.6], [-3.31, 1.88, 29.5], [-4.9, 2.89, 30.08], [-5.0, 4.8, 6.85], [-5.0, 2.88, 7.09], [-4.99, 2.88, 9.03], [-5.0, 4.8, 10.04], [-3.33, 3.84, 11.02], [-3.33, 3.85, 12.93], [-5.0, 4.81, 13.27], [-3.33, 3.85, 15.08], [-5.0, 4.81, 15.42], [-5.0, 4.81, 17.33], [-3.33, 3.85, 18.32], [-3.33, 5.77, 19.32], [-3.33, 5.77, 21.23], [-3.33, 3.85, 21.56], [-1.67, 2.88, 23.38], [-3.33, 3.85, 23.72], [-3.32, 3.85, 25.63], [-5.0, 2.87, 26.6], [-4.98, 4.78, 27.6], [-5.01, 4.76, 29.5], [-6.65, 5.74, 29.79], [-0.0, 1.92, 6.85], [-0.0, 5.76, 7.09], [-6.66, 5.76, 9.03], [0.0, 1.92, 10.04], [-4.99, 0.96, 11.02], [-5.0, 0.96, 12.93], [0.0, 1.92, 13.27], [-5.0, 0.96, 15.08], [-6.66, 1.92, 15.42], [-6.66, 1.92, 17.33], [-5.0, 0.96, 18.32], [-5.0, 2.88, 19.32], [-5.0, 2.88, 21.23], [-5.0, 0.96, 21.56], [-3.33, 0.0, 23.38], [-5.0, 0.96, 23.72], [-5.01, 0.96, 25.63], [-0.01, 0.01, 26.64], [-6.61, 1.95, 27.66], [-6.61, 1.93, 29.64], [-1.67, 2.86, 29.79], [-1.67, 4.8, 6.85], [-1.67, 2.88, 7.09], [-1.66, 2.88, 9.03], [-1.67, 4.8, 10.04], [-6.66, 3.84, 11.02], [0.0, 3.85, 12.93], [-1.67, 4.81, 13.27], [0.0, 3.85, 15.08], [-1.67, 4.81, 15.42], [-1.67, 4.81, 17.33], [0.0, 3.85, 18.32], [0.0, 5.77, 19.32], [0.0, 5.77, 21.23], [0.0, 3.85, 21.56], [-5.0, 2.88, 23.38], [-6.66, 3.85, 23.72], [-0.02, 3.84, 25.64], [-1.66, 2.9, 26.64], [-1.71, 4.84, 27.66], [-1.71, 4.82, 29.64], [-3.42, 0.01, 30.07], [-0.82, 0.05, 50.82], [-4.17, 0.05, 49.36], [-0.85, 1.49, 49.73], [-5.4, 1.49, 49.68], [-2.91, 1.49, 49.69], [-0.83, 0.05, 48.26], [-4.14, 0.05, 47.55], [-0.71, 0.06, 46.4], [-3.98, 1.5, 46.2], [-2.14, 1.49, 46.28], [-6.15, 1.49, 46.3], [-4.15, 0.05, 45.01], [-0.82, 0.05, 44.29], [-4.15, 0.05, 43.02], [-0.82, 1.49, 43.02], [-5.45, 1.49, 43.02], [-2.85, 1.5, 43.02], [-0.82, 0.05, 41.74], [-4.15, 0.05, 41.03], [-0.82, 0.05, 39.76], [-4.15, 1.49, 39.76], [-2.12, 1.49, 39.76], [-6.18, 1.5, 39.76], [-4.15, 0.05, 38.48], [-0.82, 0.05, 37.77], [-4.15, 0.05, 36.46], [-0.8, 1.49, 36.55], [-5.47, 1.5, 36.47], [-2.83, 1.49, 36.47], [-0.84, 0.05, 35.18], [-4.19, 0.06, 34.46], [-0.88, 0.05, 33.37], [-4.18, 1.49, 33.14], [-2.07, 1.53, 33.04], [-6.21, 1.45, 33.1], [-3.97, 0.07, 31.91], [-0.82, 2.93, 50.82], [-4.17, 2.93, 49.36], [-0.85, 4.37, 49.73], [-5.4, 4.37, 49.68], [-2.91, 4.37, 49.69], [-0.83, 2.94, 48.26], [-4.14, 2.93, 47.55], [-0.71, 2.94, 46.4], [-3.98, 4.38, 46.2], [-2.14, 4.38, 46.28], [-6.15, 4.38, 46.3], [-4.15, 2.94, 45.01], [-0.82, 2.94, 44.29], [-4.15, 2.94, 43.02], [-0.82, 4.38, 43.02], [-5.45, 4.37, 43.02], [-2.85, 4.38, 43.02], [-0.82, 2.94, 41.74], [-4.15, 2.94, 41.03], [-0.82, 2.94, 39.76], [-4.15, 4.38, 39.76], [-2.12, 4.37, 39.76], [-6.18, 4.38, 39.76], [-4.15, 2.94, 38.48], [-0.82, 2.94, 37.77], [-4.13, 2.93, 36.46], [-0.8, 4.38, 36.55], [-5.47, 4.38, 36.47], [-2.83, 4.38, 36.47], [-0.8, 2.94, 35.18], [-4.12, 2.94, 34.46], [-0.77, 2.93, 33.37], [-4.13, 4.37, 33.14], [-2.1, 4.34, 33.09], [-6.24, 4.42, 33.04], [-4.34, 2.95, 31.91]], "largest_force_eV_per_A": 0.05}, "notes_on_the_results": {"warnings": ["The slab of TiO₂ carries a field, by which its levels are put 0.28 eV lower at the interface than in its middle. The values are less sure for that.", "In r²SCAN's narrower gaps the two crystals' bands overlap, so charge that passes between them may make the offsets too small."]}, "run_times": ["structure search with the learned potential PET-MAD and D3 (156 atoms): 417 s on 16 vCPUs (AMD EPYC).", "r²SCAN+rVV10 potentials and edges of a bulk crystal in our DFT code, 2 runs (6 to 7 atoms): 4 to 5 s each on 16 vCPUs (AMD EPYC).", "HSE06 band edges of a bulk crystal in our DFT code, 2 runs (6 to 7 atoms): 6 to 17 s each on 16 vCPUs (AMD EPYC).", "r²SCAN+rVV10 relaxation of a slab in our DFT code, 3 runs (72 to 156 atoms): 61 to 920 s each on 16 vCPUs (Intel Xeon).", "r²SCAN+rVV10 single point of a slab in our DFT code, 3 runs (72 to 156 atoms): 31 to 132 s each on 16 vCPUs (Intel Xeon)."]}